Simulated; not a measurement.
{"series": "Adsorption of RuO4 on rutile SnO₂(110)", "what_changes": "how the surface is ended", "about": "These values are gathered from the members' own records, and the series may have further members that aren't given here. A pair of members is compared in the methods that have both. The methods disagree on it if two put it in opposite orders, each by more than any stated margin, and it's otherwise too close to tell if one is within that margin. Signs are counted likewise. A percentage is null where the mean size is within the margin. Agreement between methods doesn't show that they're right.", "quantities": [{"quantity": "adsorption energy, in eV", "methods_and_checks": ["Plane-wave PAW DFT, with one adsorbate in a periodic slab's cell. A learned potential proposed the poses, r²SCAN+rVV10 relaxed the best, and the other functionals took its lowest structure, which they relaxed again on metals and left as it was elsewhere, so another form may be lower in them. Each value is for the lowest structure found in which the adsorbate stays whole, counted from the clean slab and the free adsorbate, and is negative for binding. A member that reacted in every start, or in effect in its lowest structure, is missing. Reactions weren't searched for and no barrier was calculated, so a member with no remark on a lower product may be only metastable too. Members can also differ in their cell, as each one's coverage shows, and unlike surfaces in their slab's thickness and in how fully they're ended."], "members": [{"member": "bare rutile SnO₂(110)", "note": "0.8 per nm²; O bonded to the surface's Sn at 2.29 Å; its class is unchecked against measurements", "r²SCAN+rVV10": -1.39, "rev-vdW-DF2": -0.97, "RPBE-D3": -0.82, "HSE06-D3": -1.14, "ωB97M-V": -1.09}, {"member": "fluorinated rutile SnO₂(110), with 4.7 terminal F and 4.7 bridging F per nm²", "note": "0.8 per nm²; no bond to the surface; its class is unchecked against measurements", "r²SCAN+rVV10": -0.47, "rev-vdW-DF2": -0.29, "RPBE-D3": -0.34, "HSE06-D3": -0.48, "ωB97M-V": -0.44}, {"member": "hydroxylated rutile SnO₂(110), with 4.7 terminal OH and 4.7 bridging OH per nm²", "note": "0.8 per nm²; hydrogen-bonded; its class is unchecked against measurements", "r²SCAN+rVV10": -0.49, "rev-vdW-DF2": -0.34, "RPBE-D3": -0.44, "HSE06-D3": -0.52, "ωB97M-V": -0.44}], "agreement": {"margin": 0.05, "all methods": {"on_each_member's_sign": {"agree": 3, "disagree": 0}, "on_each_pair's_order": {"agree": 2, "disagree": 0, "too_close_to_tell": 1}}, "rev-vdW-DF2 against r²SCAN+rVV10": {"on_each_member's_sign": {"agree": 3, "disagree": 0}, "on_each_pair's_order": {"agree": 2, "disagree": 0, "too_close_to_tell": 1}, "mean_difference": 0.25, "mean_absolute_difference_as_percent_of_the_mean_size": 31.9, "mean_absolute_difference_in_changes_between_members_as_percent_of_their_mean_size": 29.3}, "RPBE-D3 against r²SCAN+rVV10": {"on_each_member's_sign": {"agree": 3, "disagree": 0}, "on_each_pair's_order": {"agree": 2, "disagree": 0, "too_close_to_tell": 1}, "mean_difference": 0.25, "mean_absolute_difference_as_percent_of_the_mean_size": 31.9, "mean_absolute_difference_in_changes_between_members_as_percent_of_their_mean_size": 56.5}, "HSE06-D3 against r²SCAN+rVV10": {"on_each_member's_sign": {"agree": 3, "disagree": 0}, "on_each_pair's_order": {"agree": 2, "disagree": 0, "too_close_to_tell": 1}, "mean_difference": 0.07, "mean_absolute_difference_as_percent_of_the_mean_size": 12.3, "mean_absolute_difference_in_changes_between_members_as_percent_of_their_mean_size": 30.4}, "ωB97M-V against r²SCAN+rVV10": {"on_each_member's_sign": {"agree": 3, "disagree": 0}, "on_each_pair's_order": {"agree": 2, "disagree": 0, "too_close_to_tell": 1}, "mean_difference": 0.127, "mean_absolute_difference_as_percent_of_the_mean_size": 16.2, "mean_absolute_difference_in_changes_between_members_as_percent_of_their_mean_size": 29.3}}}]}